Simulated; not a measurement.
{"formula": "Gd6Al2GeS14", "space_group": "P3", "property": "Bader charges", "method": {"name": "r²SCAN, with Bader's analysis of the density", "program": "our DFT code", "known_error": "In our tests on over 100 crystals, our DFT code's and VASP's mean charges of an element differed by 0.01 e in the median, and by about 0.3 e at most, in perchlorates, where our DFT code's match a calculation with all the electrons."}, "notes": ["Sites are numbered by element in the order of the structure's list, and are given only where an element's atoms differ by 0.05 e or more.", "A Bader charge is not an oxidation state: in a salt it's usually smaller, and in an alloy it also counts how the atoms share the space.", "Our own script averages the atoms' charges, and gives any maximum of the density on a bond between two like atoms of a non-metal or metalloid to those atoms.", "The remaining notes are on the crystal's structure and ground state.", "The gap in r²SCAN is typically 20 to 30% too narrow, by our tests.", "r²SCAN can choose the wrong magnetic order, or give one to a crystal that really has none."], "caution": "The crystal's structure or ground state is in some doubt; see the notes after the results.", "structure": {"cell": {"a": 9.817, "c": 5.939}, "sites": [["Gd", "3d", 0.1103, 0.2983, 0], ["Gd", "3d", 0.4693, 0.4378, 0.5129], ["Al", "1a", 0, 0, 0.5861], ["Al", "1b", "1/3", "2/3", 0.7031], ["Ge", "1c", "2/3", "1/3", 0.0854], ["S", "1a", 0, 0, 0.2139], ["S", "1c", "2/3", "1/3", 0.7169], ["S", "3d", 0.0981, 0.5707, 0.9349], ["S", "3d", 0.185, 0.4265, 0.473], ["S", "3d", 0.2395, 0.1463, 0.7399], ["S", "3d", 0.4318, 0.1848, 0.2399]], "relaxed_in": "r²SCAN", "starting_structure": "a guess, made by putting other elements into another crystal's structure, and relaxing or resizing it with learned potentials"}, "values": {"mean_charges_e": {"Gd": 1.97, "Al": 2.35, "Ge": 1.44, "S": -1.28}, "charges_of_unlike_sites_e": {"S1": -1.43, "S2": -1.05, "S3": -1.36, "S4": -1.37, "S5": -1.39, "S6": -1.03}, "mean_basin_volumes_Å3": {"Gd": 16.6, "Al": 4.8, "Ge": 11.9, "S": 26.8}}, "ground_state": {"method": "r²SCAN", "program": "our DFT code", "energy_above_hull_meV_per_atom": 0, "magnetic_order": "ferrimagnetic", "kind_of_order_is_decided_in_this_method": false}, "notes_on_the_results": {"notes": ["The remaining notes are on the crystal's structure and ground state.", "The magnetic order is undecided, since the lowest states are too close to rank with confidence. Its opposed Gd moments are equal, as in an antiferromagnet, and it counts as ferrimagnetic only because no symmetry relates their sites."]}, "run_times": {"this_property": ["Our DFT code, r²SCAN single point with Bader charges (23 atoms, 128 k-points, spin-polarised): 8.1 min on 16 vCPUs (Intel Xeon)."]}}